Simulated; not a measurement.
{"material": "P4/mmm PdHg(101) on Fm-3m LiH(100)", "family": "metals on semiconductors and insulators", "design": {"substrate": "LiH", "film": "PdHg", "fit": 1}, "method": "One abrupt interface between two stoichiometric slabs in vacuum, at 0 K, with the film strained to the substrate. Indices are on the axes of each space group's standard setting. Each crystal was relaxed beforehand in r²SCAN+rVV10 in VASP. The learned potential PET-MAD ranked its faces and endings, and with D3 chose the arrangement, and but for magnetic metals and some other magnets set the film's thinning and inner displacements and each slab's far face, which DFT holds as they are. r²SCAN+rVV10 in our DFT code (PAW, 480 eV, dipole correction) relaxed up to 6 Å on each side of the interface, and the same atoms of each slab alone, for up to three pairs of endings. The values are those of the pair with the highest work of separation less the cost of its two cuts, which is the potential's less what the bare slabs gain in DFT. Band edges are those of the unstrained bulk crystals in HSE06, plus any spin–orbit shift from r²SCAN in VASP, lined up by the atoms' potentials in each slab's middle, and followed to the interface along any field there.", "check_against_measurements": {"summary": "The barriers were compared with published measurements on 249 pairs, whatever face was measured and with a pair's two barriers related by its measured gap, and were 0.45 eV off for electrons and 0.53 for holes (root mean square), with the largest misses on wide gaps. Their differences between two substrates under one metal beat predicting none, though for electrons only narrowly without the gaps of over 5 eV, but those between two metals on one substrate didn't: they were 0.44 eV off against 0.38, though 70% of those measured at 0.2 eV or more had the right sign. The works were compared with those of 62 pairs, mostly from liquid drops on ceramics or glass and then raised by 28% (the median by which the solid metals' calculated surface energies exceed their liquids' measured surface tensions), and were 0.76 J/m² too high on average, most of all on nitrides, SiC and diamond, and their differences were worse than predicting none (1.04 against 0.54 J/m²). The dipole is unchecked. Where two metals' barriers were calculated to differ by 0.65 eV or more, the measured difference was typically a third of that, so a ranking of metals is the calculation's, and may not hold in real contacts. The 25 electron barriers that were calculated at 0.6 eV or less, with 1.5 eV or more for holes, were 0.5 eV too low on average. About a fifth of the library was added after this comparison: most of its magnets, ordered alloys and semimetals, every crystal of over 24 atoms, and those with Pr, Nd or a noble gas. Eleven electron barriers with those metals, seven of them Cr's, were then 0.77 eV off, or 0.43 without Cr on BN, which was 2.2 eV too low. Three more were stopped unfinished.", "properties": {"electron barrier": {"bar": "missed, with an error in a change of substrate of 0.63 eV, against a bar of 0.40 and 1.31 for predicting no change", "least_change_taken_as_resolved": "0.65 eV"}, "hole barrier": {"bar": "missed, with an error in a change of substrate of 0.80 eV, against a bar of 0.40 and 1.71 for predicting no change", "least_change_taken_as_resolved": "0.8 eV"}}, "failed": {"a barrier's change between two metals on one substrate": "an error of 0.44 eV, against a bar of 0.40 and 0.38 for predicting no change", "work of separation": "an error in a change of 1.04 J/m², against a bar of 0.45 and 0.54 for predicting no change"}}, "known_limit": "Against measurements of liquid metals on crystals with a gap, this method's works of separation did worse than predicting no change. They are those of ideal, clean faces, and can be many times the measured ones, above all on diamond, SiC and nitrides. Our DFT code often warns that a k-mesh, which is shifted off Γ, lacks the crystal's symmetry. For 107 bulk crystals with that warning, the HSE06 gaps were within 0.1 eV of VASP's. Its effect on the slabs is untested.", "warnings": ["Nothing tests how far the two crystals would react in time, or whether this interface could be grown. Other faces, endings or oxygen contents can give very different values."], "substrate": {"formula": "LiH", "space_group": "Fm-3m", "lattice_lengths_A": [3.991, 3.991, 3.991], "face": "(100)", "cells_in_the_ending": 1, "outer_planes_before_relaxing": "LiH, LiH at 2.0 Å", "on_the_relaxed_bare_face": "each element's outermost atom lies at a depth of 0.0 Å for H and 0.0 Å for Li", "hse06_gap_eV": 3.96, "r2scan_rvv10_gap_without_spin_orbit_coupling_eV": 3.59, "spin_orbit_coupling_included": false, "bare_ionisation_energy_eV": 5.19, "bare_electron_affinity_eV": 1.23}, "film": {"formula": "PdHg", "space_group": "P4/mmm", "lattice_lengths_A": [3.03, 3.03, 3.791], "face": "(101)", "cells_in_the_ending": 1, "outer_planes_before_relaxing": "PdHg, PdHg at 2.4 Å", "on_the_relaxed_bare_face": "each element's outermost atom lies at a depth of 0.0 Å for Hg and 0.3 Å for Pd", "note": "The lattice lengths are the unstrained crystal's, and the bare levels the strained film's.", "bare_work_function_eV": 4.69}, "fit": "6 cells of PdHg(101) on 11 of LiH(100), with [010] along [01-2], in 87.6 Å² and 258 atoms; the film is strained by +1.8% and −2.5% in the plane and +0.7% along its normal", "values": {"electron_barrier_eV": 1.91, "hole_barrier_eV": 2.06, "work_of_separation_J_per_m2": 0.69, "shortest_distance_across_A": 1.74, "interface_dipole_eV": 1.56}, "standard_errors": {}, "definitions": {"electron_barrier_eV": "The substrate's conduction edge less the Fermi level.", "hole_barrier_eV": "The Fermi level less the substrate's valence edge.", "work_of_separation_J_per_m2": "The energy to part the interface into two relaxed slabs, with the film still strained.", "shortest_distance_across_A": "The shortest distance between an atom of the substrate and one of the film.", "interface_dipole_eV": "How far joining raises the film's levels against the substrate's, from where a common vacuum level puts them."}, "search": ["the learned potential PET-MAD, with D3's dispersion, relaxed 32 placings, and has a work of separation of 0.91 J/m² for this one", "LiH ends, before relaxing and in one cell of its face, in LiH, LiH at 2.0 Å", "PdHg ends, before relaxing and in one cell of its face, in PdHg, PdHg at 2.4 Å", "PdHg's (101) is (111) on the fcc-like axes that are often used for it"], "other_endings": [], "bonding": "shortest distance across 1.74 Å (Pd–H, the film's atom first); contacts within 1.17 times their covalent radii and 0.7 Å of both atoms' shortest: Pd–H 3.4 per nm² at 1.74–1.77 Å, Hg–Li 8.0 per nm² at 2.71–3.00 Å, Pd–Li 3.4 per nm² at 2.78–2.81 Å", "structure": {"cell_A": [[2.822, 8.466, 0.0], [-8.466, 5.644, 0.0], [0.0, 0.0, 43.2]], "symbols": "Li H Li H Li H Li H Li H Li H Li H Li H Li H Li H Li H Li H Li H Li H Li H Li H Li H Li H Li H Li H Li H Li H Li H Li H Li H Li H Li H Li H Li H Li H Li H Li H Li H Li H Li H Li H Li H Li H Li H Li H Li H Li H Li H Li H Li H Li H Li H Li H Li H Li H Li H Li H Li H Li H Li H Li H Li H Li H Li H Li H Li H Li H Li H Li H Li H Li H Li H Li H Li H Li H Li H Li H Li H Li H Li H Li H Li H Li H Li H Li H Li H Li H Li H Li H Li H Li H Li H Li H Li H Li H Li H Li H Li H Li H Li H Li H Li H Li H Li H Pd Hg Pd Hg Pd Hg Pd Hg Pd Hg Pd Hg Pd Hg Pd Hg Pd Hg Pd Hg Pd Hg Pd Hg Pd Hg Pd Hg Pd Hg Pd Hg Pd Hg Pd Hg Pd Hg Pd Hg Pd Hg Pd Hg Pd Hg Pd Hg Pd Hg Pd Hg Pd Hg Pd Hg Pd Hg Pd Hg", "substrate_atoms": 198, "positions_from_the_learned_potential_A": [[-5.65, 5.64, 7.62], [-4.23, 7.06, 7.56], [-4.23, 7.06, 9.54], [-5.64, 5.64, 9.55], [-2.82, 8.47, 11.53], [-4.23, 7.06, 11.53], [-4.23, 7.06, 13.52], [-5.64, 8.47, 13.52], [-5.64, 5.64, 15.52], [-4.23, 7.06, 15.52], [-4.23, 7.06, 17.51], [-2.82, 5.64, 17.51], [-5.64, 5.63, 19.49], [-4.23, 7.06, 19.47], [-4.26, 7.05, 21.47], [-5.69, 5.66, 21.43], [-5.65, 5.56, 23.5], [-4.3, 7.08, 23.32], [-5.65, 8.46, 7.62], [-4.23, 9.88, 7.56], [-4.23, 9.88, 9.54], [-5.64, 8.47, 9.55], [-2.82, 11.29, 11.53], [-4.23, 9.88, 11.53], [-4.23, 9.88, 13.52], [-5.64, 11.29, 13.52], [-5.64, 8.47, 15.52], [-4.23, 9.88, 15.52], [-4.23, 9.88, 17.51], [-2.82, 8.47, 17.51], [-5.65, 8.47, 19.48], [-4.22, 9.86, 19.47], [-4.22, 9.88, 21.45], [-5.67, 8.42, 21.44], [-5.58, 8.51, 23.52], [-4.18, 9.85, 23.3], [-5.65, 11.29, 7.62], [-4.23, 12.7, 7.56], [-4.23, 12.7, 9.54], [-5.64, 11.29, 9.55], [-5.64, 5.64, 11.53], [-4.23, 12.7, 11.53], [-4.23, 12.7, 13.52], [-5.64, 14.11, 13.52], [-5.64, 11.29, 15.52], [-4.23, 12.7, 15.52], [-4.23, 12.7, 17.51], [-2.82, 11.29, 17.51], [-5.65, 11.28, 19.5], [-4.23, 12.68, 19.47], [-4.26, 12.68, 21.46], [-5.65, 11.25, 21.4], [-5.63, 11.2, 23.54], [-4.24, 12.61, 23.29], [-2.82, 2.82, 7.62], [-1.41, 4.23, 7.56], [-1.41, 4.23, 9.54], [-2.82, 2.82, 9.55], [-0.0, 5.64, 11.53], [-1.41, 4.23, 11.53], [-1.41, 4.23, 13.52], [-2.82, 5.64, 13.52], [-2.82, 2.82, 15.52], [-1.41, 4.23, 15.52], [-1.41, 4.23, 17.51], [-0.0, 2.82, 17.51], [-2.81, 2.83, 19.49], [-1.41, 4.24, 19.47], [-1.43, 4.26, 21.46], [-2.83, 2.83, 21.44], [-2.7, 3.0, 23.59], [-1.36, 4.29, 23.31], [-2.82, 5.64, 7.62], [-1.41, 7.06, 7.56], [-1.41, 7.06, 9.54], [-2.82, 5.64, 9.55], [-0.0, 8.47, 11.53], [-1.41, 7.06, 11.53], [-1.41, 7.06, 13.52], [-2.82, 8.47, 13.52], [-2.82, 5.64, 15.52], [-1.41, 7.06, 15.52], [-1.41, 7.06, 17.51], [-0.0, 5.64, 17.51], [-2.83, 5.66, 19.49], [-1.41, 7.07, 19.47], [-1.43, 7.08, 21.36], [-2.79, 5.71, 21.45], [-2.9, 5.68, 23.57], [-1.51, 7.21, 24.03], [-2.82, 8.46, 7.62], [-1.41, 9.88, 7.56], [-1.41, 9.88, 9.54], [-2.82, 8.47, 9.55], [-2.82, 2.82, 11.53], [-1.41, 9.88, 11.53], [-1.41, 9.88, 13.52], [-2.82, 11.29, 13.52], [-2.82, 8.47, 15.52], [-1.41, 9.88, 15.52], [-1.41, 9.88, 17.51], [-0.0, 8.47, 17.51], [-2.84, 8.48, 19.47], [-1.4, 9.88, 19.47], [-1.39, 9.91, 21.36], [-2.76, 8.48, 21.5], [-2.96, 8.47, 23.54], [-1.21, 10.14, 24.1], [-2.82, 11.29, 7.62], [-4.23, 4.23, 7.56], [-4.23, 4.23, 9.54], [-2.82, 11.29, 9.55], [-2.82, 5.64, 11.53], [-4.23, 4.23, 11.53], [-4.23, 4.23, 13.52], [-5.64, 5.64, 13.52], [-2.82, 11.29, 15.52], [-4.23, 4.23, 15.52], [-4.23, 4.23, 17.51], [-2.82, 2.82, 17.51], [-2.82, 11.29, 19.48], [-4.23, 4.25, 19.47], [-4.23, 4.24, 21.47], [-2.77, 11.25, 21.44], [-2.85, 11.35, 23.49], [-4.23, 4.32, 23.3], [2.82, 8.46, 7.62], [-7.05, 7.06, 7.56], [-7.06, 7.06, 9.54], [-8.46, 5.64, 9.55], [-5.64, 8.47, 11.53], [-7.06, 7.06, 11.53], [-7.06, 7.06, 13.52], [0.0, 2.82, 13.52], [0.0, 0.0, 15.52], [-7.06, 7.06, 15.52], [-7.06, 7.06, 17.51], [-5.64, 5.64, 17.51], [2.81, 8.45, 19.49], [-7.05, 7.05, 19.45], [-7.06, 7.02, 21.33], [-8.44, 5.64, 21.43], [-5.69, 13.93, 23.58], [-7.14, 6.82, 24.15], [-0.0, 2.82, 7.62], [-7.05, 9.88, 7.56], [1.41, 4.23, 9.54], [0.0, 2.82, 9.55], [-5.64, 11.29, 11.53], [-7.06, 9.88, 11.53], [-7.06, 9.88, 13.52], [-0.0, 5.64, 13.52], [0.0, 2.82, 15.52], [-7.06, 9.88, 15.52], [-7.06, 9.88, 17.51], [-5.64, 8.47, 17.51], [-0.01, 2.82, 19.49], [-7.05, 9.87, 19.46], [-7.02, 9.85, 21.45], [0.06, 2.79, 21.44], [-0.01, 2.83, 23.45], [-7.03, 9.79, 23.36], [-0.0, 5.64, 7.62], [1.41, 7.06, 7.56], [1.41, 7.06, 9.54], [0.0, 5.64, 9.55], [-5.64, 14.11, 11.53], [1.41, 7.06, 11.53], [1.41, 7.06, 13.52], [-0.0, 8.47, 13.52], [0.0, 5.64, 15.52], [1.41, 7.06, 15.52], [1.41, 7.06, 17.51], [-5.64, 11.29, 17.51], [0.0, 5.64, 19.48], [1.4, 7.06, 19.47], [1.42, 7.05, 21.47], [-0.03, 5.68, 21.43], [0.06, 5.58, 23.38], [1.37, 7.02, 23.32], [-0.0, 8.46, 7.62], [-1.41, 1.41, 7.56], [-1.41, 1.41, 9.54], [0.0, 8.47, 9.55], [-0.0, 2.82, 11.53], [-1.41, 1.41, 11.53], [-1.41, 1.41, 13.52], [-2.82, 2.82, 13.52], [-0.0, 8.47, 15.52], [-1.41, 1.41, 15.52], [-1.41, 1.41, 17.51], [2.82, 8.47, 17.51], [0.01, 8.47, 19.48], [-1.41, 1.41, 19.47], [-1.4, 1.42, 21.48], [-0.07, 8.49, 21.5], [0.07, 8.56, 23.55], [-1.36, 1.42, 23.3], [-0.82, 4.24, 35.37], [-6.49, 10.59, 35.64], [1.08, 3.69, 33.11], [-0.83, 5.81, 33.1], [-1.77, 4.56, 30.75], [1.06, 5.26, 30.75], [0.09, 4.0, 28.45], [-1.74, 6.13, 28.36], [-2.76, 4.78, 26.14], [0.22, 5.55, 26.07], [-4.58, 8.47, 35.37], [-1.79, 9.18, 35.64], [-2.68, 7.92, 33.11], [-4.59, 10.04, 33.1], [-5.53, 8.79, 30.75], [-2.71, 9.49, 30.75], [-3.62, 8.23, 28.38], [-5.52, 10.36, 28.42], [-6.47, 9.15, 26.05], [-3.71, 9.79, 25.97], [0.12, 7.06, 35.37], [-5.55, 13.41, 35.64], [2.02, 6.51, 33.11], [0.11, 8.63, 33.1], [-0.82, 7.38, 30.75], [2.0, 8.08, 30.75], [1.06, 6.85, 28.44], [-0.85, 8.93, 28.28], [-1.7, 7.51, 25.72], [1.16, 8.42, 26.03], [-3.64, 11.29, 35.37], [-3.67, 3.54, 35.64], [-1.74, 10.74, 33.11], [-6.48, 4.4, 33.1], [-4.59, 11.61, 30.75], [-4.59, 3.85, 30.75], [-2.72, 11.05, 28.4], [-4.54, 13.24, 28.38], [-5.49, 11.99, 26.15], [-5.51, 4.16, 26.01], [-1.76, 1.42, 35.37], [-7.43, 7.77, 35.64], [0.14, 0.87, 33.11], [-1.77, 2.99, 33.1], [0.12, 10.2, 30.75], [0.12, 2.44, 30.75], [-0.81, 1.19, 28.42], [-2.74, 3.24, 28.39], [-0.98, 10.35, 25.78], [-0.86, 2.77, 26.04], [-5.52, 5.65, 35.37], [-2.73, 6.36, 35.64], [-3.62, 5.1, 33.11], [-5.53, 7.22, 33.1], [-6.47, 5.97, 30.75], [-3.65, 6.67, 30.75], [-4.58, 5.43, 28.41], [-6.46, 7.54, 28.35], [-7.33, 6.43, 25.8], [-4.49, 6.98, 25.94]], "relaxed_positions_A": [[-5.65, 5.64, 7.62], [-4.23, 7.06, 7.56], [-4.23, 7.06, 9.54], [-5.64, 5.64, 9.55], [-2.82, 8.47, 11.53], [-4.23, 7.06, 11.53], [-4.23, 7.06, 13.52], [-5.64, 8.47, 13.52], [-5.64, 5.64, 15.52], [-4.23, 7.06, 15.52], [-4.23, 7.06, 17.51], [-2.82, 5.64, 17.51], [-5.64, 5.63, 19.49], [-4.23, 7.06, 19.49], [-4.27, 7.05, 21.51], [-5.69, 5.67, 21.47], [-5.67, 5.56, 23.53], [-4.33, 7.07, 23.4], [-5.65, 8.46, 7.62], [-4.23, 9.88, 7.56], [-4.23, 9.88, 9.54], [-5.64, 8.47, 9.55], [-2.82, 11.29, 11.53], [-4.23, 9.88, 11.53], [-4.23, 9.88, 13.52], [-5.64, 11.29, 13.52], [-5.64, 8.47, 15.52], [-4.23, 9.88, 15.52], [-4.23, 9.88, 17.51], [-2.82, 8.47, 17.51], [-5.64, 8.47, 19.49], [-4.22, 9.87, 19.49], [-4.22, 9.89, 21.5], [-5.67, 8.43, 21.48], [-5.61, 8.51, 23.59], [-4.19, 9.86, 23.38], [-5.65, 11.29, 7.62], [-4.23, 12.7, 7.56], [-4.23, 12.7, 9.54], [-5.64, 11.29, 9.55], [-5.64, 5.64, 11.53], [-4.23, 12.7, 11.53], [-4.23, 12.7, 13.52], [-5.64, 14.11, 13.52], [-5.64, 11.29, 15.52], [-4.23, 12.7, 15.52], [-4.23, 12.7, 17.51], [-2.82, 11.29, 17.51], [-5.65, 11.28, 19.51], [-4.23, 12.69, 19.48], [-4.25, 12.69, 21.49], [-5.65, 11.26, 21.44], [-5.63, 11.24, 23.55], [-4.24, 12.63, 23.32], [-2.82, 2.82, 7.62], [-1.41, 4.23, 7.56], [-1.41, 4.23, 9.54], [-2.82, 2.82, 9.55], [0.0, 5.64, 11.53], [-1.41, 4.23, 11.53], [-1.41, 4.23, 13.52], [-2.82, 5.64, 13.52], [-2.82, 2.82, 15.52], [-1.41, 4.23, 15.52], [-1.41, 4.23, 17.51], [0.0, 2.82, 17.51], [-2.81, 2.84, 19.5], [-1.41, 4.24, 19.49], [-1.42, 4.26, 21.5], [-2.84, 2.83, 21.48], [-2.72, 2.97, 23.6], [-1.38, 4.28, 23.36], [-2.82, 5.64, 7.62], [-1.41, 7.06, 7.56], [-1.41, 7.06, 9.54], [-2.82, 5.64, 9.55], [0.0, 8.47, 11.53], [-1.41, 7.06, 11.53], [-1.41, 7.06, 13.52], [-2.82, 8.47, 13.52], [-2.82, 5.64, 15.52], [-1.41, 7.06, 15.52], [-1.41, 7.06, 17.51], [0.0, 5.64, 17.51], [-2.83, 5.65, 19.5], [-1.42, 7.07, 19.49], [-1.42, 7.08, 21.41], [-2.8, 5.7, 21.5], [-2.89, 5.65, 23.59], [-1.5, 7.2, 24.07], [-2.82, 8.46, 7.62], [-1.41, 9.88, 7.56], [-1.41, 9.88, 9.54], [-2.82, 8.47, 9.55], [-2.82, 2.82, 11.53], [-1.41, 9.88, 11.53], [-1.41, 9.88, 13.52], [-2.82, 11.29, 13.52], [-2.82, 8.47, 15.52], [-1.41, 9.88, 15.52], [-1.41, 9.88, 17.51], [0.0, 8.47, 17.51], [-2.84, 8.47, 19.49], [-1.41, 9.87, 19.49], [-1.39, 9.9, 21.39], [-2.77, 8.48, 21.56], [-2.96, 8.45, 23.57], [-1.24, 10.13, 24.16], [-2.82, 11.29, 7.62], [-4.23, 4.23, 7.56], [-4.23, 4.23, 9.54], [-2.82, 11.29, 9.55], [-2.82, 5.64, 11.53], [-4.23, 4.23, 11.53], [-4.23, 4.23, 13.52], [-5.64, 5.64, 13.52], [-2.82, 11.29, 15.52], [-4.23, 4.23, 15.52], [-4.23, 4.23, 17.51], [-2.82, 2.82, 17.51], [-2.83, 11.3, 19.5], [-4.23, 4.24, 19.49], [-4.23, 4.24, 21.5], [-2.78, 11.25, 21.47], [-2.83, 11.35, 23.51], [-4.25, 4.31, 23.34], [2.82, 8.46, 7.62], [-7.05, 7.06, 7.56], [-7.06, 7.06, 9.54], [-8.46, 5.64, 9.55], [-5.64, 8.47, 11.53], [-7.06, 7.06, 11.53], [-7.06, 7.06, 13.52], [0.0, 2.82, 13.52], [0.0, 0.0, 15.52], [-7.06, 7.06, 15.52], [-7.06, 7.06, 17.51], [-5.64, 5.64, 17.51], [2.81, 8.45, 19.5], [-7.06, 7.05, 19.47], [-7.06, 7.03, 21.35], [-8.45, 5.65, 21.48], [-5.69, 13.97, 23.57], [-7.14, 6.84, 24.2], [-0.0, 2.82, 7.62], [-7.05, 9.88, 7.56], [1.41, 4.23, 9.54], [0.0, 2.82, 9.55], [-5.64, 11.29, 11.53], [-7.06, 9.88, 11.53], [-7.06, 9.88, 13.52], [0.0, 5.64, 13.52], [0.0, 2.82, 15.52], [-7.06, 9.88, 15.52], [-7.06, 9.88, 17.51], [-5.64, 8.47, 17.51], [-0.01, 2.83, 19.5], [-7.06, 9.87, 19.48], [-7.03, 9.85, 21.49], [0.04, 2.79, 21.47], [-0.02, 2.83, 23.49], [-7.04, 9.82, 23.41], [-0.0, 5.64, 7.62], [1.41, 7.06, 7.56], [1.41, 7.06, 9.54], [0.0, 5.64, 9.55], [-5.64, 14.11, 11.53], [1.41, 7.06, 11.53], [1.41, 7.06, 13.52], [0.0, 8.47, 13.52], [0.0, 5.64, 15.52], [1.41, 7.06, 15.52], [1.41, 7.06, 17.51], [-5.64, 11.29, 17.51], [0.01, 5.64, 19.5], [1.4, 7.06, 19.49], [1.4, 7.05, 21.51], [-0.02, 5.68, 21.47], [0.05, 5.59, 23.45], [1.37, 7.04, 23.38], [-0.0, 8.46, 7.62], [-1.41, 1.41, 7.56], [-1.41, 1.41, 9.54], [0.0, 8.47, 9.55], [0.0, 2.82, 11.53], [-1.41, 1.41, 11.53], [-1.41, 1.41, 13.52], [-2.82, 2.82, 13.52], [0.0, 8.47, 15.52], [-1.41, 1.41, 15.52], [-1.41, 1.41, 17.51], [2.82, 8.47, 17.51], [0.01, 8.47, 19.49], [-1.42, 1.41, 19.49], [-1.4, 1.42, 21.52], [-0.06, 8.49, 21.54], [0.06, 8.56, 23.62], [-1.38, 1.43, 23.35], [-0.78, 4.23, 35.41], [-6.45, 10.58, 35.68], [1.12, 3.68, 33.15], [-0.79, 5.8, 33.14], [-1.72, 4.55, 30.79], [1.1, 5.25, 30.79], [0.11, 4.0, 28.5], [-1.73, 6.13, 28.42], [-2.77, 4.77, 26.22], [0.23, 5.56, 26.15], [-4.54, 8.46, 35.41], [-1.75, 9.17, 35.68], [-2.64, 7.91, 33.15], [-4.55, 10.03, 33.14], [-5.49, 8.78, 30.79], [-2.66, 9.49, 30.79], [-3.62, 8.22, 28.42], [-5.48, 10.36, 28.49], [-6.47, 9.15, 26.19], [-3.7, 9.77, 26.04], [0.16, 7.05, 35.41], [-5.51, 13.41, 35.68], [2.06, 6.5, 33.15], [0.15, 8.62, 33.14], [-0.78, 7.37, 30.79], [2.04, 8.08, 30.79], [1.07, 6.85, 28.51], [-0.84, 8.91, 28.32], [-1.72, 7.48, 25.8], [1.2, 8.4, 26.12], [-3.6, 11.29, 35.41], [-3.63, 3.53, 35.68], [-1.7, 10.74, 33.15], [-6.43, 4.39, 33.14], [-4.54, 11.6, 30.79], [-4.54, 3.84, 30.79], [-2.7, 11.04, 28.45], [-4.51, 13.24, 28.44], [-5.47, 11.96, 26.24], [-5.5, 4.14, 26.09], [-1.72, 1.41, 35.41], [-7.39, 7.76, 35.68], [0.18, 0.86, 33.15], [-1.73, 2.98, 33.14], [0.16, 10.19, 30.79], [0.16, 2.43, 30.79], [-0.78, 1.18, 28.49], [-2.72, 3.22, 28.45], [-0.98, 10.35, 25.87], [-0.85, 2.76, 26.13], [-5.48, 5.64, 35.41], [-2.69, 6.35, 35.68], [-3.58, 5.09, 33.15], [-5.49, 7.21, 33.14], [-6.43, 5.96, 30.79], [-3.6, 6.66, 30.79], [-4.55, 5.42, 28.46], [-6.43, 7.53, 28.43], [-7.32, 6.43, 25.89], [-4.5, 6.96, 26.02]], "largest_force_eV_per_A": 0.056}, "run_times": ["structure search with the learned potential PET-MAD and D3 (258 atoms): 459 s on 16 vCPUs (AMD EPYC).", "r²SCAN+rVV10 potentials and edges of a bulk crystal in our DFT code (2 atoms): 5 s on 16 vCPUs (AMD EPYC).", "HSE06 band edges of a bulk crystal in our DFT code (2 atoms): 6 s on 16 vCPUs (Intel Xeon).", "r²SCAN+rVV10 relaxation of a slab in our DFT code, 3 runs (60 to 258 atoms): 68 to 522 s each on 16 vCPUs (Intel Xeon).", "r²SCAN+rVV10 single point of a slab in our DFT code, 3 runs (60 to 258 atoms): 73 to 685 s each on 16 vCPUs (Intel Xeon)."]}